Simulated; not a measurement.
{"formula": "LaH(CN2)", "space_group": "P2_1/m", "property": "effective masses", "method": {"name": "r²SCAN without spin–orbit coupling or phonons, as the bare bands' conductivity masses, averaged over each edge's carriers at 300 K", "program": "The DFT code and BoltzTraP2 26.3.1", "known_error": "In our tests against HSE06 with spin–orbit coupling, r²SCAN's mean masses were 8% off for the electrons of 12 semiconductors and 13% off for the holes of nine, which were mostly too light."}, "notes": ["A carrier's mass is the harmonic mean over directions.", "The distance to the next band is the least at one k-point, among the states within 0.1 eV of the edge.", "Coordinates of k are in the reciprocal axes of the conventional cell.", "The remaining notes are on the crystal's structure and ground state.", "The gap in r²SCAN is typically 20 to 30% too narrow, by our tests."], "caution": "Some of these results are doubtful; see the notes after them.", "values": {"electron_mass_mₑ": 1.8, "electron_masses_by_direction_mₑ": {"at 4° from a": 1.5, "along b": 1.5, "at 4° from the normal to the ab plane": 2.9}, "electron_density_of_states_mass_mₑ": 3.3, "effective_density_of_conduction_states_at_300_K_per_cm3": 1.5e+20, "conduction_bottom_at": "near k = (0.49, 0.19, 0)", "distance_to_the_next_conduction_band_eV": 0.13, "hole_mass_mₑ": 1.3, "hole_masses_by_direction_mₑ": {"at 16° from c": 0.78, "at 16° from the normal to the bc plane": 1.7, "along b": 2.3}, "hole_density_of_states_mass_mₑ": 2.1, "effective_density_of_valence_states_at_300_K_per_cm3": 7.7e+19, "valence_top_at": "near k = (0.32, 0, −0.55)", "distance_to_the_next_valence_band_eV": 0.16}, "structure": {"cell": {"a": 5.429, "b": 3.861, "c": 6.459, "beta": 104.34}, "sites": [["La", "2e", 0.1809, 0.25, 0.3007], ["C", "2e", 0.3356, 0.25, 0.8054], ["N", "2e", 0.1614, 0.25, 0.8951], ["N", "2e", 0.5034, 0.25, 0.7077], ["H", "2e", 0.8692, 0.25, 0.4935]], "relaxed_in": "r²SCAN", "starting_structure": "a guess, made by putting other elements into another crystal's structure, and relaxing or resizing it with learned potentials"}, "ground_state": {"method": "r²SCAN", "program": "dft", "energy_above_hull_meV_per_atom": 0, "magnetic_order": "none"}, "notes_on_the_results": {"notes": ["HSE06 puts the conduction bottom at zone-boundary point k = (0.5, 0, −0.5), so the electrons' masses may differ from these."]}, "run_times": {"this_property": ["r²SCAN single point with band energies, 2 runs (10 atoms, 72 k-points): 3 s (bands at 2 k-points) and 5 s (bands at 124 k-points) on 4 vCPUs (AMD EPYC).", "r²SCAN single point with band energies, 4 runs (10 atoms, 72 k-points): from 6 s to 7 s (both of those: bands at 320 k-points) on 16 vCPUs (AMD EPYC), summing to 27 s.", "BoltzTraP2, band interpolation and Boltzmann transport (10 atoms, 5 bands, 617 irreducible k-points): 9 s on 4 vCPUs (Intel Xeon).", "Together these used 8.3 vCPU-minutes."]}}